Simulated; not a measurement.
{"material": "P-4m2 AlGaAs₂(100) [zincblende (110)] on F-43m GaP(110)", "family": "junctions of semiconductors and insulators", "design": {"substrate": "GaP", "film": "AlGaAs2", "fit": 1}, "method": "One abrupt interface between two stoichiometric slabs in vacuum, at 0 K, with the film strained to the substrate. Indices are on the axes of each space group's standard setting. Each crystal was relaxed beforehand in r²SCAN+rVV10 in VASP. The learned potential PET-MAD ranked its faces and endings, and with D3 chose the arrangement, and but for magnetic metals and some other magnets set the film's thinning and inner displacements and each slab's far face, which DFT holds as they are. r²SCAN+rVV10 in our DFT code (PAW, 480 eV, dipole correction) relaxed up to 6 Å on each side of the interface, and the same atoms of each slab alone, for up to three pairs of endings. The values are those of the pair with the highest work of separation less the cost of its two cuts, which is the potential's less what the bare slabs gain in DFT. Band edges are those of the unstrained bulk crystals in HSE06, plus any spin–orbit shift from r²SCAN in VASP, lined up by the atoms' potentials in each slab's middle, and followed to the interface along any field there.", "check_against_measurements": {"summary": "The valence offsets were compared with published measurements on 103 pairs, whatever face was measured, and the conduction offsets on 40, many of them derived from measured gaps. They were 0.91 and 0.93 eV off (root mean square). Half of the valence offsets were within 0.38 eV, but 19 missed by over 1 eV, and the worst by 3.9 eV. Sorted afterwards, those with a face that is said to be made neutral by a partly filled plane, or with a warning of a field, did no better than predicting no change, and those with a gap of over 6 eV were about 1.2 eV off. The work and the dipole are unchecked. About a fifth of the library was added after this comparison: most of its magnets, ordered alloys and semimetals, every crystal of over 24 atoms, and those with Pr, Nd or a noble gas.", "properties": {"valence offset": {"bar": "missed, with a mean error in a change of 0.92 eV, against a bar of 0.35 and 1.76 for predicting no change", "least_change_taken_as_resolved": "0.95 eV"}, "conduction offset": {"bar": "missed, with a mean error in a change of 0.70 eV, against a bar of 0.35 and 1.42 for predicting no change", "least_change_taken_as_resolved": "0.95 eV"}}}, "known_limit": "Our DFT code often warns that a k-mesh, which is shifted off Γ, lacks the crystal's symmetry. For 107 bulk crystals with that warning, the HSE06 gaps were within 0.1 eV of VASP's. Its effect on the slabs is untested.", "warnings": ["Under this face, AlGaAs₂'s ordered cell has planes with unlike shares of Ga and Al, where a random alloy's are alike. So its bare levels and the values belong to this ordering and ending, and needn't be the alloy's.", "AlGaAs₂ is a small ordered cell, which stands for a crystal whose mixed atoms are usually disordered. Its gap and band edges may differ from a random one's by a few tenths of an eV.", "Nothing tests how far the two crystals would react in time, or whether this interface could be grown. Other faces, endings or oxygen contents can give very different values."], "substrate": {"formula": "GaP", "space_group": "F-43m", "lattice_lengths_A": [5.434, 5.434, 5.434], "face": "(110)", "cells_in_the_ending": 1, "outer_planes_before_relaxing": "GaP, GaP at 1.9 Å", "on_the_relaxed_bare_face": "each element's outermost atom lies at a depth of 0.0 Å for P and 0.6 Å for Ga", "hse06_gap_eV": 2.21, "r2scan_rvv10_gap_without_spin_orbit_coupling_eV": 1.79, "spin_orbit_coupling_included": true, "bare_ionisation_energy_eV": 5.75, "bare_electron_affinity_eV": 3.54}, "film": {"formula": "AlGaAs2", "space_group": "P-4m2", "lattice_lengths_A": [3.996, 3.996, 5.672], "face": "(100)", "cells_in_the_ending": 1, "outer_planes_before_relaxing": "AlAs, GaAs at 2.0 Å", "on_the_relaxed_bare_face": "each element's outermost atom lies at a depth of 0.0 Å for As, 0.7 Å for Al and 2.2 Å for Ga", "note": "The lattice lengths are the unstrained crystal's, and the bare levels the strained film's.", "hse06_gap_eV": 1.75, "r2scan_rvv10_gap_without_spin_orbit_coupling_eV": 1.46, "spin_orbit_coupling_included": true, "bare_ionisation_energy_eV": 5.26, "bare_electron_affinity_eV": 3.51}, "fit": "1 cell of AlGaAs₂(100) on 1 of GaP(110), with [010] along [1-10], in 20.9 Å² and 44 atoms; the film is strained by −3.8% and −4.2% in the plane and +2.7% along its normal", "values": {"valence_offset_eV": 0.31, "conduction_offset_eV": -0.15, "work_of_separation_J_per_m2": 2.08, "shortest_distance_across_A": 2.35, "interface_dipole_eV": -0.18, "alignment": "between types I and II, as the two conduction edges are nearly level"}, "standard_errors": {}, "definitions": {"valence_offset_eV": "The film's valence edge less the substrate's.", "conduction_offset_eV": "The film's conduction edge less the substrate's.", "work_of_separation_J_per_m2": "The energy to part the interface into two relaxed slabs, with the film still strained.", "shortest_distance_across_A": "The shortest distance between an atom of the substrate and one of the film.", "interface_dipole_eV": "How far joining raises the film's levels against the substrate's, from where a common vacuum level puts them."}, "search": ["the learned potential PET-MAD, with D3's dispersion, relaxed 32 placings of 2 pairs of endings, and has a work of separation of 2.06 J/m² for this one", "GaP ends, before relaxing and in one cell of its face, in GaP, GaP at 1.9 Å", "AlGaAs₂ ends, before relaxing and in one cell of its face, in AlAs, GaAs at 2.0 Å", "AlGaAs₂'s indices are on its ordered cell's axes, and its (100) is the (110) face of its parent zincblende"], "other_endings": ["in the same DFT with AlGaAs₂ ending in GaAs, AlAs at 2.0 Å, which ranks 0.18 J/m² behind: valence offset +0.29 eV, conduction offset −0.17 eV, dipole −0.07 eV and work of separation 1.90 J/m², with a bare ionisation energy of 5.39 eV for AlGaAs₂ and Ga–P nearest across (its joined cell's furthest atom, of Ga, moved 0.03 Å)"], "bonding": "shortest distance across 2.35 Å (Al–P, the film's atom first); contacts within 1.17 times their covalent radii and 0.7 Å of both atoms' shortest: Al–P 4.8 per nm² at 2.35 Å, As–Ga 4.8 per nm² at 2.43 Å", "structure": {"cell_A": [[3.843, 0.0, 0.0], [0.0, 5.434, 0.0], [0.0, 0.0, 56.0]], "symbols": "Ga P Ga P Ga P Ga P Ga P Ga P Ga P Ga P Ga P Ga P Ga As Al As Ga As Al As Ga As Al As Ga As Al As Ga As Al As Ga As Al As", "substrate_atoms": 20, "positions_from_the_learned_potential_A": [[1.92, 2.34, 7.46], [3.84, 1.2, 6.86], [3.84, 0.0, 8.91], [1.92, 4.08, 9.0], [1.92, 2.7, 10.92], [3.84, 1.34, 10.89], [0.0, 0.0, 12.82], [1.92, 4.08, 12.82], [1.92, 2.72, 14.74], [0.0, 1.36, 14.74], [0.0, 0.0, 16.67], [1.92, 4.08, 16.67], [1.92, 2.72, 18.59], [0.0, 1.36, 18.59], [0.0, 5.43, 20.5], [1.92, 4.08, 20.5], [1.92, 2.71, 22.42], [0.0, 1.36, 22.41], [0.0, 5.42, 24.31], [1.92, 4.08, 24.33], [0.0, 5.05, 48.4], [1.93, 3.87, 49.14], [1.93, 2.78, 46.93], [0.01, 1.36, 46.76], [0.01, 0.03, 44.72], [1.93, 4.03, 44.79], [1.93, 2.77, 42.71], [0.01, 1.36, 42.71], [0.01, 0.05, 40.66], [1.93, 4.06, 40.66], [1.93, 2.77, 38.6], [0.01, 1.36, 38.6], [0.01, 0.05, 36.55], [1.93, 4.06, 36.55], [1.93, 2.77, 34.5], [0.01, 1.36, 34.5], [0.01, 0.05, 32.45], [1.93, 4.06, 32.45], [1.92, 2.77, 30.4], [0.0, 1.36, 30.41], [0.0, 0.05, 28.37], [1.93, 4.06, 28.35], [1.92, 2.78, 26.29], [3.84, 1.36, 26.32]], "relaxed_positions_A": [[1.92, 2.34, 7.46], [3.84, 1.2, 6.86], [3.84, 0.0, 8.91], [1.92, 4.08, 9.0], [1.92, 2.7, 10.92], [3.84, 1.34, 10.89], [0.0, 0.0, 12.82], [1.92, 4.08, 12.82], [1.92, 2.72, 14.74], [0.0, 1.36, 14.74], [0.0, 0.0, 16.67], [1.92, 4.08, 16.67], [1.92, 2.72, 18.59], [0.0, 1.36, 18.59], [0.0, 5.43, 20.5], [1.92, 4.07, 20.51], [1.92, 2.71, 22.42], [0.0, 1.36, 22.42], [0.0, 5.42, 24.32], [1.92, 4.08, 24.34], [0.0, 5.06, 48.43], [1.92, 3.88, 49.18], [1.93, 2.79, 46.97], [0.01, 1.37, 46.79], [0.01, 0.03, 44.76], [1.93, 4.03, 44.83], [1.92, 2.78, 42.75], [0.0, 1.37, 42.75], [0.0, 0.06, 40.69], [1.92, 4.07, 40.69], [1.92, 2.78, 38.64], [0.0, 1.37, 38.64], [0.0, 0.06, 36.59], [1.92, 4.07, 36.59], [1.92, 2.78, 34.54], [0.0, 1.37, 34.54], [0.0, 0.06, 32.49], [1.92, 4.07, 32.49], [1.92, 2.78, 30.43], [0.0, 1.36, 30.44], [0.0, 0.06, 28.39], [1.92, 4.07, 28.37], [1.92, 2.79, 26.3], [3.84, 1.36, 26.33]], "largest_force_eV_per_A": 0.015}, "run_times": ["structure search with the learned potential PET-MAD and D3 (44 atoms): 151 s on 16 vCPUs (AMD EPYC).", "r²SCAN+rVV10 potentials and edges of a bulk crystal in our DFT code, 2 runs (2 to 4 atoms): 3 to 7 s each on 16 vCPUs (AMD EPYC, Intel Xeon).", "HSE06 band edges of a bulk crystal in our DFT code, 2 runs (2 to 4 atoms): 8 to 9 s each on 16 vCPUs (AMD EPYC, Intel Xeon).", "r²SCAN+rVV10 relaxation of a slab in our DFT code, 5 runs (20 to 44 atoms): 38 to 69 s each on 16 vCPUs (Intel Xeon).", "r²SCAN+rVV10 single point of a slab in our DFT code, 5 runs (20 to 44 atoms): 22 to 54 s each on 16 vCPUs (Intel Xeon)."]}